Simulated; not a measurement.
{"series": "Pairs of C on a site of O with a defect on a site of Zr in monoclinic ZrO2, at the charge +1", "what_changes": "the partner", "about": "These values are gathered from the members' own records, and the series may have further members that aren't given here. A pair of members is compared in the methods that have both. The methods disagree on it if two put it in opposite orders, each by more than any stated margin, and it's otherwise too close to tell if one is within that margin. Signs are counted likewise. A percentage is null where the mean size is within the margin. Agreement between methods doesn't show that they're right.", "quantities": [{"quantity": "the relaxation volume with the Fermi level tied to the conduction band's edge, in Å³", "methods_and_checks": ["Plane-wave PAW DFT, from supercells' stresses, with each method on its own lattice. Against measurements, and as a share of their mean size, HSE06 missed the volumes of 12 dopants in Si, Ge, GaAs and diamond by 20% on average, the pressure shifts of 16 levels in Si, Ge, GaAs and InP by 19%, and the traceless dipoles of 6 defects in Si and diamond by 26%, with every clear sign right. Most of those levels' shifts are largely the band's own. No other host was checked, and so no oxide or nitride."], "members": [{"member": "Al on a site of Zr", "HSE06": -1.1, "DD-r²SCAN": -0.6, "r²SCAN": -0.4}, {"member": "Ga on a site of Zr", "HSE06": 0.5, "DD-r²SCAN": -0.3, "r²SCAN": 0.1}, {"member": "Sc on a site of Zr", "HSE06": 1.9, "DD-r²SCAN": 3.8, "r²SCAN": 3.7}], "agreement": {"margin": 0.7, "all methods": {"on_each_member's_sign": {"agree": 1, "disagree": 0, "too_close_to_tell": 2}, "on_each_pair's_order": {"agree": 2, "disagree": 0, "too_close_to_tell": 1}}, "DD-r²SCAN against HSE06": {"on_each_member's_sign": {"agree": 1, "disagree": 0, "too_close_to_tell": 2}, "on_each_pair's_order": {"agree": 2, "disagree": 0, "too_close_to_tell": 1}, "mean_difference": 0.533, "mean_absolute_difference_as_percent_of_the_mean_size": 91.4, "mean_absolute_difference_in_changes_between_members_as_percent_of_their_mean_size": 90.0}, "r²SCAN against HSE06": {"on_each_member's_sign": {"agree": 1, "disagree": 0, "too_close_to_tell": 2}, "on_each_pair's_order": {"agree": 2, "disagree": 0, "too_close_to_tell": 1}, "mean_difference": 0.7, "mean_absolute_difference_as_percent_of_the_mean_size": 82.9, "mean_absolute_difference_in_changes_between_members_as_percent_of_their_mean_size": 73.3}}}]}